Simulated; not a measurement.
{"formula": "Nd3Os2O10", "space_group": "C2/m", "property": "magnetic ground state among collinear orders", "method": {"name": "r²SCAN", "program": "our DFT code", "known_error": "On oxides and halides that come out as metals without a U in our tests, it told rightly whether a magnet has a net moment or is an antiferromagnet in 25 of 44, and gave moments to 32 of 38 that have no magnetic order. Its competing phases and elements may have used any of our builds. Put on one zero, their energies agreed within 0.13 meV per atom in nine of ten, but about one magnetic run in fifty ended in another state."}, "notes": ["The moments are spins alone, and a site's is that within a sphere whose radius is about 0.4 of its atom's shortest bond. That holds only a third to three quarters of a 4d or 5d ion's spin.", "A label such as O1 counts that element's sites, in the structure's order.", "The values with spin–orbit coupling rest on a further run, with no atom moved and the spins started along c. All the others leave it out. That run, and the one without it on the same k-points, are VASP's in r²SCAN, since our DFT code can't add it with our PAW files that hold 4f electrons in the core. VASP's hold them there too.", "Nd is calculated as trivalent, with its 4f electrons held in the core, so their moment and levels are left out. Its PAW file is pslibrary's, regenerated with an added f projector that was set by agreement with VASP.", "Without a U, r²SCAN can turn an insulating oxide or halide with moments into a metal.", "The ground state's values with spin–orbit coupling are our DFT code's without it, plus the changes that VASP finds in r²SCAN, since our DFT code can't add it with our PAW files that hold 4f electrons in the core.", "The magnetic orders were compared without spin–orbit coupling, which is strong on Os, and can change which is lowest.", "r²SCAN can give a metal moments that are too large, or that the real one lacks, and can choose the wrong order."], "caution": "Some of these results are doubtful; see the notes after them.", "structure": {"cell": {"a": 7.777, "b": 7.828, "c": 6.927, "beta": 115.39}, "sites": [["Nd", "2a", 0, 0, 0], ["Nd", "4h", 0, 0.2555, 0.5], ["Os", "4i", 0.3675, 0, 0.8225], ["O", "4i", 0.094, 0, 0.7155], ["O", "4i", 0.328, 0, 0.526], ["O", "4i", 0.3525, 0, 0.1], ["O", "8j", 0.1396, 0.2592, 0.2148]], "relaxed_in": "r²SCAN", "starting_structure": "a guess, made by putting other elements into another crystal's structure, and relaxing or resizing it with learned potentials"}, "values": {"magnetic_order_without_4f_moments": "antiferromagnetic", "kind_of_order_is_decided_in_this_method": true, "net_moment_without_4f_moments_μB_per_formula_unit": 0.0, "site_moments_without_4f_moments_μB": {"Os": [0.52, -0.52], "O1": [0.04, -0.04], "O4": [0.09, -0.09]}, "with_spin_orbit": {"sizes_of_spin_moments_without_4f_moments_μB": {"Os": 0.5}}, "without_it_on_the_same_k_points": {"sizes_of_spin_moments_without_4f_moments_μB": {"Os": 0.54}}, "list_of_orders": [{"order": "the ground state's order (spins opposed in all of the Os–Os pairs at 2.40 Å, none at 5.35 Å, all at 5.52 Å and none at 5.55 Å)", "energy_meV_per_magnetic_atom": -1.0}, {"order": "parallel spins (0.4 μB on only half of the Os)", "energy_meV_per_magnetic_atom": -1.0}, {"order": "spins opposed in none of the Os–Os pairs at 2.40 Å, none at 5.35 Å, none at 5.52 Å and all at 5.55 Å (0.2 μB on Os)", "energy_meV_per_magnetic_atom": -0.4}, {"order": "parallel spins (0.2 μB on Os)", "energy_meV_per_magnetic_atom": 0}]}, "ground_state": {"method": "r²SCAN", "program": "our DFT code", "energy_above_hull_meV_per_atom": 0}, "notes_on_the_results": {"notes": ["By their coarse meshes of k-points, the list's energies can be several meV off.", "Spins are opposed in all of the Os–Os pairs at 2.44 Å.", "This is the lowest state found from 14 collinear starts. The list's distances and energies, per Os, are from rougher runs with fewer k-points, on the structure relaxed from parallel spins. With the two compared states relaxed and with the full k-points, this state lies 9.1 meV per Os below the state that is the list's zero. The list leaves out further states, from +3.3 up."]}}